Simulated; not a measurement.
{"property": "how strain changes a point defect's energies", "host": "polar Hf0.5Zr0.5O2 with its cations ordered", "formula": "HfZrO4", "defect": "Ta on a site of Hf paired with an interstitial H", "symbol": "Ta_Hf–H_i", "method": "Plane-wave PAW DFT, in a supercell of 144 sites with one k-point away from Γ, Gaussian smearing of 0.01 eV and no symmetry, at 0 K and without vibrations, dispersion or spin–orbit coupling. Each charge starts from its own lowest site, structure and spin, which a search of many sites, rebonded shapes and random moves had found in r²SCAN and HSE06, without strain and with an older build. HSE06 relaxed the atoms to 0.005 eV/Å without strain, and to 0.01 at each strain of the series. DD-r²SCAN and r²SCAN each moved the atoms again, without strain. Each method has its own lattice and elastic constants, and its cutoff's middle is 510 eV in HSE06, 570 eV in DD-r²SCAN and 570 eV in r²SCAN. DD-r²SCAN is a dielectric-dependent global hybrid on r²SCAN, whose 20.5% of exact exchange is the inverse of r²SCAN's optical permittivity. Each relaxed cell was searched for lower electronic states, with an open shell's net spin held. A strained one starts from the unstrained structure and magnetic order, so another form may come lower under strain. Dipoles come from the stress less the perfect supercell's, averaged over the defect's own symmetry. Charged formation energies have Kumagai and Oba's correction, with r²SCAN's static permittivity and its slope in the strain. Their dipoles take the band edge's own slope, in place of the program's estimated offset.", "known_error": "Against measurements, and as a share of their mean size, HSE06 missed the volumes of 12 dopants in Si, Ge, GaAs and diamond by 20% on average, the pressure shifts of 16 levels in Si, Ge, GaAs and InP by 19%, and the traceless dipoles of 6 defects in Si and diamond by 26%, with every clear sign right. Most of those levels' shifts are largely the band's own. No other host was checked, and so no oxide or nitride.", "definitions": "Strain and stress are positive in tension. The conventional cell's a lies along x and its b in the plane of x and y, and tensors are listed as xx, yy, zz, yz, xz and xy. The elastic dipole is minus the formation energy's slope in the strain, with the atoms' chemical potentials fixed. The relaxation volume is that energy's slope in the pressure, where 1 Å³ is 6.24 meV/GPa. It's the crystal's change of volume at a fixed number of sites. An atom's listed neighbours are only its nearest, and may leave out bonds that are over about a tenth longer. A charged defect's values depend on where its electrons go, and have the Fermi level tied to the valence band's top unless they name the conduction band. Where a strain splits either edge, dipoles and slopes take its mean, while the series takes the highest valence state and the lowest conduction one. Under biaxial strain the crystal is a film on the named plane with a free face, and under uniaxial stress a bar along the named direction with free sides, both by linear elasticity. The values hold only for the printed form and its copies under the host's symmetry. Any form on an unlike site or along an unlike bond wasn't strained, though it can lie close in energy and have slopes of the other sign.", "notes": ["By the search it can also take the charge -6, -5, -3 and +2, at which it wasn't strained.", "All the methods share a supercell and k-point that needn't have the host's symmetry. Where an unpaired electron has nearly equal orbitals to choose from, that can pick one or turn the dipole."], "host_crystal": {"space_group": "Pc", "a_b_c_Å": {"HSE06": [5.256, 5.046, 5.072], "DD-r²SCAN": [5.242, 5.034, 5.059], "r²SCAN": [5.265, 5.051, 5.078]}, "β_in_HSE06_degrees": 90.2, "volume_per_atom_Å3": {"HSE06": 11.21, "DD-r²SCAN": 11.13, "r²SCAN": 11.25}, "bulk_modulus_GPa": {"HSE06": 215, "DD-r²SCAN": 227, "r²SCAN": 214}, "elastic_constants_in_HSE06_GPa": {"C11": 370, "C12": 141, "C13": 105, "C22": 415, "C23": 132, "C25": 3, "C33": 406, "C35": 3, "C44": 95, "C46": -2, "C55": 88, "C66": 130}, "band_gap_eV": {"HSE06": 5.63, "DD-r²SCAN": 6.36, "r²SCAN": 4.47}, "gap_under_pressure_meV_per_GPa": {"HSE06": 10.9, "DD-r²SCAN": 13.5, "r²SCAN": 13.0}, "dipole_to_add_per_unit_charge_for_the_conduction_band_in_HSE06_eV": [-0.3, 3.6, 4.3, 0.0, 0.6, 0.0]}, "states": [{"charge": 0, "net_spin_μB": 0, "structure_in_HSE06": {"point_group_within_0.1_Å": "1", "in_words": "One Ta has 1 H at 1.78 Å and 7 O at 1.98 to 2.22 Å, and lies on a site of Hf, which in the perfect crystal has 7 neighbours at a mean 2.15 Å. One H lies between the sites, with 1 Ta at 1.78 Å, 2 O at 2.06 to 2.09 Å and 1 Zr at 2.13 Å. The host's other largest moves are O by 0.40 Å.", "nearest_atoms_Å": ["H 0.05 -0.09 -0.88", "Ta -0.07 0.10 0.89", "O -0.97 -1.58 0.38", "O 1.67 -0.87 0.40", "O 0.56 -1.18 -2.56", "O 1.00 1.62 -0.14", "O -1.43 1.02 2.21", "Zr 2.10 0.04 -1.47", "O 0.40 -0.95 2.70", "O -1.69 1.08 -0.23", "O 1.13 1.38 2.25"]}, "Bader_charges_and_volumes_in_HSE06": "Ta +2.96 e and 9.0 Å³; H -0.43 e and 4.8 Å³; the perfect host's Hf +2.78 e and 9.7 Å³; the perfect host's O -1.38 e and 11.9 Å³; the perfect host's Zr +2.74 e and 9.8 Å³", "elastic_dipole_eV": {"HSE06": [-3.0, -0.4, -1.6, -1.0, 1.4, 0.7], "DD-r²SCAN": [-3.0, -0.4, -1.4, -1.2, 1.5, 0.5], "r²SCAN": [-2.7, 0.0, -0.8, -0.9, 1.5, 0.5]}, "relaxation_volume_Å3": {"HSE06": -1.4, "DD-r²SCAN": -1.2, "r²SCAN": -0.9}, "slopes_of_the_formation_energy": {"meV_per_%_of_biaxial_strain": {"(0 0 1)": {"HSE06": 25, "DD-r²SCAN": 25, "r²SCAN": 22}}, "meV_per_%_of_strain_under_uniaxial_stress": {"[1 0 0]": {"HSE06": 26, "DD-r²SCAN": 26, "r²SCAN": 25}}}}, {"charge": -1, "net_spin_μB": 1, "structure_in_HSE06": {"point_group_within_0.04_Å": "1", "in_words": "One Ta has 1 H at 1.83 Å and 6 O at 2.01 to 2.22 Å, and lies 0.34 Å from a site of Hf, which in the perfect crystal has 7 neighbours at a mean 2.15 Å. One H lies between the sites, with 1 Ta at 1.83 Å, 1 Zr at 2.02 Å, 2 O at 2.10 to 2.17 Å and 1 Hf at 2.44 Å. One O has 1 Hf at 2.09 Å, 1 Zr at 2.09 Å, 1 H at 2.10 Å, 1 Ta at 2.20 Å, 1 Zr at 2.42 Å and 3 O at 2.47 to 2.50 Å, and lies 0.64 Å from a site of O, which in the perfect crystal has 3 neighbours at a mean 2.11 Å. The largest moments, in μB, are 0.70 on Ta.", "nearest_atoms_Å": ["O 0.23 -0.74 -1.03", "H 0.77 0.27 0.72", "Ta -1.00 0.47 0.33", "O -2.17 -1.00 -0.41", "Zr 1.01 0.61 2.70", "O -0.85 -0.30 2.22", "Hf 1.31 -2.05 0.20", "Zr 1.01 0.60 -2.44", "O -0.20 1.86 -1.05", "O -0.10 2.10 1.51", "O -2.64 1.53 1.39", "Zr -1.49 -1.95 -2.24", "O -0.74 -0.39 -3.27", "O -0.27 -3.19 -1.06"]}, "Bader_charges_and_volumes_in_HSE06": "Ta +2.55 e and 10.8 Å³; H -0.49 e and 5.2 Å³; O -1.37 e and 10.8 Å³", "elastic_dipole_eV": {"HSE06": [-2.7, 2.1, 8.2, -4.2, -0.6, -0.3], "DD-r²SCAN": [-2.9, 2.5, 8.6, -4.0, -1.3, 0.0], "r²SCAN": [-2.3, 2.3, 8.9, -4.2, -0.4, 0.1]}, "relaxation_volume_Å3": {"HSE06": 1.8, "DD-r²SCAN": 1.9, "r²SCAN": 2.2}, "relaxation_volume_with_the_Fermi_level_at_the_conduction_band_Å3": {"HSE06": 0.0, "DD-r²SCAN": -0.2, "r²SCAN": 0.1}, "slopes_of_the_formation_energy": {"meV_per_%_of_biaxial_strain": {"(0 0 1)": {"HSE06": 54, "DD-r²SCAN": 56, "r²SCAN": 54}}, "meV_per_%_of_strain_under_uniaxial_stress": {"[1 0 0]": {"HSE06": 46, "DD-r²SCAN": 52, "r²SCAN": 46}}}}, {"charge": -2, "net_spin_μB": 0, "structure_in_HSE06": {"point_group_within_0.1_Å": "1", "in_words": "One Ta has 1 H at 1.79 Å, 6 O at 2.06 to 2.27 Å and 1 Zr at 2.95 Å, and lies 0.53 Å from a site of Hf, which in the perfect crystal has 7 neighbours at a mean 2.15 Å. One H lies between the sites, with 1 Ta at 1.79 Å, 2 O at 2.08 to 2.12 Å, 1 Hf at 2.11 Å and 1 Zr at 2.15 Å. One O has 2 Zr at 2.07 to 2.09 Å, 1 H at 2.12 Å and 1 Ta at 2.14 Å, and lies 0.70 Å from a site of O, which in the perfect crystal has 3 neighbours at a mean 2.10 Å. The host's other largest moves are O by 0.38 Å.", "nearest_atoms_Å": ["Ta -0.04 -0.71 -0.85", "O -0.12 -0.28 1.24", "H 0.19 1.01 -0.41", "O 1.22 0.20 -2.20", "Zr -0.71 1.70 1.42", "O 0.90 2.88 0.19", "Zr 1.85 -0.94 1.40", "O 0.81 -2.38 0.13", "O -1.36 0.57 -1.94", "Hf 2.12 1.62 -1.00", "O 0.62 -2.21 -2.35", "O -1.75 -1.92 0.02"]}, "Bader_charges_and_volumes_in_HSE06": "Ta +2.27 e and 12.1 Å³; H -0.52 e and 5.0 Å³; O -1.33 e and 10.6 Å³", "elastic_dipole_eV": {"HSE06": [-0.1, 8.2, 10.3, 4.9, 2.9, 1.6], "DD-r²SCAN": [0.0, 9.0, 10.8, 5.0, 2.8, 1.6], "r²SCAN": [0.1, 8.4, 10.8, 4.8, 2.8, 1.5]}, "relaxation_volume_Å3": {"HSE06": 4.3, "DD-r²SCAN": 4.5, "r²SCAN": 4.6}, "relaxation_volume_with_the_Fermi_level_at_the_conduction_band_Å3": {"HSE06": 0.8, "DD-r²SCAN": 0.2, "r²SCAN": 0.5}, "slopes_of_the_formation_energy": {"meV_per_%_of_biaxial_strain": {"(0 0 1)": {"HSE06": -21, "DD-r²SCAN": -25, "r²SCAN": -20}}, "meV_per_%_of_strain_under_uniaxial_stress": {"[1 0 0]": {"HSE06": 41, "DD-r²SCAN": 46, "r²SCAN": 42}}}}], "levels": [{"transition": "(0/-1)", "above_the_valence_band_eV": {"HSE06": 4.78, "DD-r²SCAN": 5.13, "r²SCAN": 4.02}, "growth_of_its_distance_from_the_valence_band_meV_per_GPa": {"HSE06": 20, "DD-r²SCAN": 19, "r²SCAN": 19}, "growth_of_its_distance_from_the_conduction_band_meV_per_GPa": {"HSE06": -9, "DD-r²SCAN": -6, "r²SCAN": -6}}, {"transition": "(-1/-2)", "above_the_valence_band_eV": {"HSE06": 4.93, "DD-r²SCAN": 5.43, "r²SCAN": 4.08}, "growth_of_its_distance_from_the_valence_band_meV_per_GPa": {"HSE06": 15, "DD-r²SCAN": 16, "r²SCAN": 15}, "growth_of_its_distance_from_the_conduction_band_meV_per_GPa": {"HSE06": -5, "DD-r²SCAN": -3, "r²SCAN": -2}}], "agreement_of_the_methods": "Each of the defect's volumes and slopes has 3 methods. Of the 14 that aren't close to zero, they agree on every sign, and their range is a median 12% of the largest size. They agree on the order of the charges' volumes.", "series_in_HSE06": {"hydrostatic_pressure": {"volume_change_%": [-1.5, 0.0, 1.5], "pressure_GPa": [3.38, 0.0, -3.06], "band_gap_eV": [5.668, 5.627, 5.598], "charge_0": {"change_in_formation_energy_meV": [-27, 0, 27], "mean_distance_from_Ta_to_its_1_nearest_H_Å": [1.781, 1.783, 1.786], "mean_distance_from_H_to_its_1_nearest_Ta_Å": [1.781, 1.783, 1.786]}, "charge_-1": {"change_in_formation_energy_meV": [32, 0, -35], "mean_distance_from_Ta_to_its_1_nearest_H_Å": [1.835, 1.827, 1.825], "mean_distance_from_H_to_its_1_nearest_Ta_Å": [1.835, 1.827, 1.825]}, "charge_-2": {"change_in_formation_energy_meV": [83, 0, -78], "mean_distance_from_Ta_to_its_1_nearest_H_Å": [1.785, 1.792, 1.799], "mean_distance_from_H_to_its_1_nearest_Ta_Å": [1.785, 1.792, 1.799]}, "(0/-1)_above_the_valence_band_eV": [4.843, 4.722], "(-1/-2)_above_the_valence_band_eV": [4.982, 4.888]}, "biaxial_strain_on_(0 0 1)": {"strain_%": [-2.0, -1.0, 0.0, 1.0, 2.0], "stress_GPa": [-10.21, -4.89, 0.0, 4.36, 8.01], "volume_change_per_unit_strain": 1.42, "band_gap_eV": [5.648, 5.638, 5.627, 5.625, 5.643], "rise_of_the_valence_top_beyond_its_mean_slope_meV": [0, -1, 0, -4, -19], "charge_0": {"change_in_formation_energy_meV": [-75, -30, 0, 20, 31], "mean_distance_from_Ta_to_its_1_nearest_H_Å": [1.821, 1.797, 1.783, 1.775, 1.768], "mean_distance_from_H_to_its_1_nearest_Ta_Å": [1.821, 1.797, 1.783, 1.775, 1.768]}, "charge_-1": {"change_in_formation_energy_meV": [-173, -69, 0, 45, 74], "mean_distance_from_Ta_to_its_1_nearest_H_Å": [1.834, 1.83, 1.827, 1.826, 1.83], "mean_distance_from_H_to_its_1_nearest_Ta_Å": [1.834, 1.83, 1.827, 1.826, 1.83]}, "charge_-2": {"change_in_formation_energy_meV": [-36, 0, 0, -27, -74], "mean_distance_from_Ta_to_its_1_nearest_H_Å": [1.768, 1.778, 1.792, 1.81, 1.834], "mean_distance_from_H_to_its_1_nearest_Ta_Å": [1.768, 1.778, 1.792, 1.81, 1.834]}, "(-1/-2)_above_the_valence_band_eV": [5.0], "notes": ["At +2%, the two levels of the charge -1 are in reverse order, so it isn't stable at any Fermi level there."]}, "uniaxial_stress_along_[1 0 0]": {"strain_%": [-1.0, 0.0, 1.0], "stress_GPa": [-3.24, 0.0, 2.98], "volume_change_per_unit_strain": 0.55, "band_gap_eV": [5.607, 5.627, 5.648], "charge_0": {"change_in_formation_energy_meV": [-28, 0, 24], "mean_distance_from_Ta_to_its_1_nearest_H_Å": [1.788, 1.783, 1.779], "mean_distance_from_H_to_its_1_nearest_Ta_Å": [1.788, 1.783, 1.779]}, "charge_-1": {"change_in_formation_energy_meV": [-52, 0, 41], "mean_distance_from_Ta_to_its_1_nearest_H_Å": [1.829, 1.827, 1.829], "mean_distance_from_H_to_its_1_nearest_Ta_Å": [1.829, 1.827, 1.829]}, "charge_-2": {"change_in_formation_energy_meV": [-51, 0, 36], "mean_distance_from_Ta_to_its_1_nearest_H_Å": [1.793, 1.792, 1.792], "mean_distance_from_H_to_its_1_nearest_Ta_Å": [1.793, 1.792, 1.792]}}}, "run_times": ["HSE06 relaxation and search for lower states of the perfect supercell, in the DFT code (144 atoms): 38 s on one H100.", "HSE06 relaxation and search for lower states, in the DFT code, 3 runs (145 atoms): 43 to 52 s each on one H100.", "HSE06 relaxations and searches for lower states under strain of the perfect supercell, in the DFT code, 2 runs (144 atoms): 71 to 140 s each on one H200.", "HSE06 relaxations and searches for lower states under strain of the perfect supercell, in the DFT code (144 atoms): 72 s on one H100.", "HSE06 relaxations and searches for lower states under strain, in the DFT code, 3 runs (145 atoms): 291 to 350 s each on one H100.", "DD-r²SCAN relaxation and search for lower states of the perfect supercell, in the DFT code (144 atoms): 51 s on one H100.", "DD-r²SCAN relaxation and search for lower states, in the DFT code, 3 runs (145 atoms): 52 to 76 s each on one H100.", "r²SCAN relaxation and search for lower states of the perfect supercell, in the DFT code (144 atoms): 185 s on 8 vCPUs (AMD EPYC).", "r²SCAN relaxation and search for lower states, in the DFT code, 3 runs (145 atoms): 337 to 664 s each on 8 vCPUs (AMD EPYC 9755)."]}